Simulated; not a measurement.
{"reaction": "VCl4 + Si2H6 → VHCl3 + SiH3SiH2Cl", "what": "Exchange of ligands in the gas: Cl on V changes places with H on the Si of Si2H6.", "about": "One reaction of two uncharged molecules in the gas. The first is a precursor for atomic layer or chemical vapour deposition, a fragment of one or the product of its earlier exchanges, and the other a co-reactant, etchant, by-product or radical that it may meet. Such reactions run where doses overlap, and are only analogues of those on a surface. The reaction was listed by rule, so the same pair may react faster in another way, and its molecules may never have been made. Each is taken as a monomer, though some, such as BH3 and many of Al's, dimerise. Formulas show which atoms are joined, and no multiple bonds.", "method": {"program": "PySCF 2.15.1, in Gaussian basis sets with density fitting. Elements beyond Kr have scalar-relativistic core potentials, and lighter ones no relativity.", "search": "The learned potential OrbMol-v2 searched each molecule's shapes, conformers and spins. It sought the path from random guesses with the bonds half made, and by drawing the free molecules together, and followed each saddle down on both sides. Isomers of one complex are taken to interconvert freely.", "structures": "The lowest few forms of each molecule and the lowest path's saddles were relaxed in ωB97X-D3(BJ), in def2-TZVP with def2-SVP on C and H. So were that path's intermediates, and the reactants' complex and the deepest one where the potential binds them by over 34 kJ/mol, in one whole spin. That functional also gave the harmonic vibrations (by finite differences), the dipoles, the Mayer bond orders and the Hirshfeld charges, whose free atoms are spherical, spin-restricted Hartree–Fock ones.", "energies": "Single points on those structures in def2-TZVPD, with no counterpoise correction. ωB97M-V is the main method, and each molecule has the spin that is lowest in it. Open shells are unrestricted, and so is a singlet saddle, pair's complex or molecule with a partly filled d shell, where ωB97X-D3(BJ) finds that lower. Those states were tested for stability only in that functional, from which the others start. The d⁰ molecules of Cr, Ru and Os were tested too, unless a doubt says otherwise, but are taken as open shells only where all four functionals prefer that by 8 kJ/mol or more, since exact exchange favours it. Other singlet molecules are restricted and untested. r²SCAN has no exact exchange, and usually puts barriers too low. Spin–orbit coupling is left out, but for the levels of free O, OH and halogen atoms, which are from separate first-order PBE0 runs in our DFT code.", "CCSD(T)": "On restricted Hartree–Fock orbitals with a frozen core, in def2-TZVPP, plus MP2's change on going to def2-QZVPP. It isn't extrapolated to a complete basis. Transition metals' outer s and p shells, and the d shells of Ga to Br and In to I, are correlated in these valence bases with no counterpoise correction, which overbinds their saddles and complexes (by up to 26 kJ/mol, or 39%, in a few tests in MP2).", "thermal_terms": "Ideal gases at 1 bar, of rigid rotors with unscaled harmonic vibrations, each in one conformer. The entropy of modes under about 100 cm⁻¹ is damped by Grimme's formula. All the methods share these terms.", "rates": "Transition-state theory from the free reactants over each saddle, with Eckart's tunnelling. That is in series with their meeting, as hard spheres 5 Å across, and with the products' parting, by detailed balance with such a meeting (or for a single product, with its falling apart at kT/h). They're forward rates, in the limit of high pressure, with any complex in a steady state. An error of 10 kJ/mol changes one eightfold at 300 °C. The shared entropies' error can be tenfold too, and isn't in the spread."}, "known_errors": ["Against measurements on small molecules, ωB97M-V missed three of our five marks. Its reaction enthalpies are off by 7 kJ/mol on average (8%) in 27 cases with no transition metal, which passed, and by 20 (24%) in 14 with one, which missed. Its 16 rates of abstraction are off threefold on average, which passed. Its 12 other rates are off twentyfold, and their changes between like cases by 106%, which missed. The worst are its only two of transition metals: Ti(NMe2)4 with NH3 is ten million times too slow, for no known reason, and Fe(CO)4 with H2, which changes spin, 20,000 times too fast. Its 20 activation energies are off by 7 kJ/mol (42%), which missed. In that order CCSD(T), which lacks that Ti case, is off by 6%, 16%, elevenfold, eightfold and 21%. Four more cases have no calculated rate. Nearly all the rates are of silanes and germanes, and none is of Mo, W, Ru, Rh or Ir, nor of an exchange between centres, a silylation, an addition to an oxo or a transfer of O.", "In 47 random cases with a rate, most of them small, a separate search from other random starts gave one over ten times higher in 1 (2%), by 300,000 times, and over ten times lower in 2.", "DFT refines only the potential's lowest saddle for a stage, unless that fails. "], "molecules": {"VCl4": {"spin": "doublet", "reacting_bonds": ["V–Cl 2.12 Å, order 1.20"], "charges_e": ["V +0.34"], "dipole_D": 0.0, "symmetry_number": 12}, "Si2H6": {"spin": "singlet", "reacting_bonds": ["Si–H 1.49 Å, order 0.95"], "charges_e": ["Si +0.20"], "dipole_D": 0.0, "symmetry_number": 6}, "VHCl3": {"spin": "doublet", "reacting_bonds": ["V–H 1.58 Å, order 0.96"], "charges_e": ["V +0.35"], "dipole_D": 0.64, "symmetry_number": 1}, "SiH3SiH2Cl": {"spin": "singlet", "reacting_bonds": ["Si–Cl 2.06 Å, order 1.11"], "charges_e": ["Si +0.25"], "dipole_D": 1.44, "symmetry_number": 1}}, "reaction_enthalpy_at_298_K_kJ_mol": {"ωB97M-V": 34.6, "PW6B95-D3(BJ)": 49.1, "PBE0-D3(BJ)": 49.6, "r²SCAN-D4": 63.7, "CCSD(T)": 48.0, "range": "29.1 kJ/mol, 59% of their mean size", "signs": "agree"}, "of_which_zero_point_kJ_mol": -1.9, "reaction_entropy_at_298_K_J_mol_K": 44.1, "ωB97M-V_reaction_free_energy_at_1_bar_kJ_mol": {"100 °C": 18.3, "200 °C": 14.1, "300 °C": 9.9, "400 °C": 5.7}, "paths": [{"whole_spin": "doublet", "tries": 216, "path": "The lowest found. A lower one may exist.", "stages": [{"saddle_between": "the reactants' complex and the products' complex, by descents in DFT", "imaginary_mode_cm-1": "273i", "enthalpy_over_the_free_reactants_at_298_K_kJ_mol": {"ωB97M-V": 100.3, "PW6B95-D3(BJ)": 93.1, "PBE0-D3(BJ)": 91.6, "r²SCAN-D4": 99.7, "CCSD(T)": 105.0, "range": "13.4 kJ/mol, 14% of their mean size", "signs": "agree"}, "of_which_zero_point_kJ_mol": 4.5, "entropy_at_298_K_J_mol_K": -150.3, "parting": ["V–Cl 2.38 Å, order 0.67", "Si–H 1.75 Å, order 0.32"], "forming": ["V–H 1.65 Å, order 0.59", "Si–Cl 2.36 Å, order 0.59"], "other_bonds_between_the_two": ["V–Si 2.89 Å, order 0.27"], "charge_on_the_first_reactants_atoms_e": -0.06, "spin_on_them": 1.03, "structure_Å": "V 0.00 0.00 0.00; Cl 0.62 -1.16 -1.98; Cl -2.04 -0.14 -0.65; Cl -0.03 -0.05 2.14; Cl 0.95 1.84 -0.54; Si 2.59 -1.09 -0.68; H 1.19 -1.08 0.37; H 3.18 -0.44 0.53; H 2.71 -2.56 -0.52; Si 3.70 -0.20 -2.52; H 5.15 -0.08 -2.21; H 3.15 1.14 -2.84; H 3.51 -1.11 -3.68"}]}], "rates": {"°C": [100, 200, 300, 400], "log10_rate_constant_cm3_per_molecule_and_s": {"ωB97M-V": [-28.4, -25.3, -23.3, -21.8], "PW6B95-D3(BJ)": [-27.4, -24.5, -22.6, -21.2], "PBE0-D3(BJ)": [-27.1, -24.3, -22.5, -21.1], "r²SCAN-D4": [-28.3, -25.2, -23.2, -21.8], "CCSD(T)": [-29.0, -25.8, -23.7, -22.2], "range": [1.9, 1.5, 1.2, 1.1]}, "ωB97M-V_log10_chance_per_collision": [-18.9, -15.8, -13.9, -12.4], "ωB97M-V_limited_at_300_°C_by": "a saddle", "ωB97M-V_tunnelling_factor_at_the_highest_saddle": [1.0, 1.0, 1.0, 1.0]}, "run_times": ["search over shapes, conformers and spins, with the learned potential OrbMol-v2, 4 runs (5 to 8 atoms): 12 to 16 s each on 4 vCPUs (AMD EPYC, Intel Xeon).", "ωB97X-D3(BJ) relaxations and vibrations, and single points in four functionals, in PySCF, 2 runs (5 atoms): 1,174 to 1,473 s each on 16 vCPUs (AMD EPYC).", "ωB97X-D3(BJ) relaxations and vibrations, and single points in four functionals, in PySCF, 2 runs (8 atoms): 60 to 114 s each on 4 vCPUs (AMD EPYC, Intel Xeon).", "search for a reaction's path, with the learned potential OrbMol-v2, 2 runs (13 atoms): 261 to 567 s each on 16 vCPUs (AMD EPYC).", "ωB97X-D3(BJ) saddle search and vibrations, and single points in four functionals, in PySCF (13 atoms): 8,139 s on 8 vCPUs (AMD EPYC).", "CCSD(T) in a triple-zeta basis, and MP2 in that and a quadruple-zeta one, in PySCF (13 atoms): 19,728 s on 32 vCPUs (AMD EPYC).", "CCSD(T) in a triple-zeta basis, and MP2 in that and a quadruple-zeta one, in PySCF (5 atoms): 1,259 s on 16 vCPUs (Intel Xeon).", "CCSD(T) in a triple-zeta basis, and MP2 in that and a quadruple-zeta one, in PySCF, 2 runs (8 atoms): 59 to 179 s each on 4 vCPUs (AMD EPYC).", "CCSD(T) in a triple-zeta basis, and MP2 in that and a quadruple-zeta one, in PySCF (5 atoms): 1,001 s on 8 vCPUs (Intel Xeon)."]}